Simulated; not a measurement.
{"series": "The (100) films of CuAl2 (θ phase) with both faces ending in Al that, as cut, lies 1.09 Å above the next layer, of Al, with Cl on the upper face", "what_changes": "the thickness", "about": "These values are gathered from the members' own records, and the series may have further members that aren't given here. A pair of members is compared in the methods that have both. The methods disagree on it if two put it in opposite orders, each by more than any stated margin, and it's otherwise too close to tell if one is within that margin. Signs are counted likewise. A percentage is null where the mean size is within the margin. Agreement between methods doesn't show that they're right.", "quantities": [{"quantity": "the ballistic conductance per area along [001], in 1/(fΩ m²)", "methods_and_checks": ["Plane-wave DFT in VASP, for perfect, free-standing cuts through the crystal, relaxed in r²SCAN, and scaled to each other method's lattice. The cover has one atom in each repeat of the bare film, or 3.5 per nm². It's perfectly ordered, so it changes the bands but scatters nothing. Its atoms lie 4.8 Å apart, in rows that are 6.0 Å apart and run at 0° to [001] and 90° to [010]. Sizes are nominal. The ballistic conductance counts the open channels at 300 K, and isn't a resistivity. It hasn't been checked against measurements."], "members": [{"member": "0.80 nm, of Al12Cu4Cl", "r²SCAN": 0.762, "PBEsol": 0.809, "RPBE": 0.797}, {"member": "1.10 nm, of Al16Cu6Cl", "note": "An atom moved by 0.7 Å from the bare film, so this has partly rebuilt itself, and may no longer have the named faces or the crystal's packing.", "r²SCAN": 0.84, "PBEsol": 0.867, "RPBE": 0.857}], "agreement": {"margin": 0.03, "all methods": {"on_each_member's_sign": {"agree": 2, "disagree": 0}, "on_each_pair's_order": {"agree": 1, "disagree": 0}}, "PBEsol against r²SCAN": {"on_each_member's_sign": {"agree": 2, "disagree": 0}, "on_each_pair's_order": {"agree": 1, "disagree": 0}, "mean_difference": 0.037, "mean_absolute_difference_as_percent_of_the_mean_size": 4.6, "mean_absolute_difference_in_changes_between_members_as_percent_of_their_mean_size": 25.6}, "RPBE against r²SCAN": {"on_each_member's_sign": {"agree": 2, "disagree": 0}, "on_each_pair's_order": {"agree": 1, "disagree": 0}, "mean_difference": 0.026, "mean_absolute_difference_as_percent_of_the_mean_size": 3.2, "mean_absolute_difference_in_changes_between_members_as_percent_of_their_mean_size": 23.1}}}, {"quantity": "the ballistic conductance per area along [010], in 1/(fΩ m²)", "methods_and_checks": ["Plane-wave DFT in VASP, for perfect, free-standing cuts through the crystal, relaxed in r²SCAN, and scaled to each other method's lattice. The cover has one atom in each repeat of the bare film, or 3.5 per nm². It's perfectly ordered, so it changes the bands but scatters nothing. Its atoms lie 4.8 Å apart, in rows that are 6.0 Å apart and run at 0° to [001] and 90° to [010]. Sizes are nominal. The ballistic conductance counts the open channels at 300 K, and isn't a resistivity. It hasn't been checked against measurements."], "members": [{"member": "0.80 nm, of Al12Cu4Cl", "r²SCAN": 0.791, "PBEsol": 0.81, "RPBE": 0.778}, {"member": "1.10 nm, of Al16Cu6Cl", "note": "An atom moved by 0.7 Å from the bare film, so this has partly rebuilt itself, and may no longer have the named faces or the crystal's packing.", "r²SCAN": 0.704, "PBEsol": 0.716, "RPBE": 0.725}], "agreement": {"margin": 0.03, "all methods": {"on_each_member's_sign": {"agree": 2, "disagree": 0}, "on_each_pair's_order": {"agree": 1, "disagree": 0}}, "PBEsol against r²SCAN": {"on_each_member's_sign": {"agree": 2, "disagree": 0}, "on_each_pair's_order": {"agree": 1, "disagree": 0}, "mean_difference": 0.0155, "mean_absolute_difference_as_percent_of_the_mean_size": 2.1, "mean_absolute_difference_in_changes_between_members_as_percent_of_their_mean_size": 8.0}, "RPBE against r²SCAN": {"on_each_member's_sign": {"agree": 2, "disagree": 0}, "on_each_pair's_order": {"agree": 1, "disagree": 0}, "mean_difference": 0.004, "mean_absolute_difference_as_percent_of_the_mean_size": 2.3, "mean_absolute_difference_in_changes_between_members_as_percent_of_their_mean_size": 39.1}}}, {"quantity": "the adsorption energy over half a molecule, in eV", "methods_and_checks": ["Plane-wave DFT in VASP, for perfect, free-standing cuts through the crystal, relaxed in r²SCAN, and scaled to each other method's lattice. The cover has one atom in each repeat of the bare film, or 3.5 per nm². It's perfectly ordered, so it changes the bands but scatters nothing. Its atoms lie 4.8 Å apart, in rows that are 6.0 Å apart and run at 0° to [001] and 90° to [010]. Sizes are nominal. The ballistic conductance counts the open channels at 300 K, and isn't a resistivity. It hasn't been checked against measurements."], "members": [{"member": "0.80 nm, of Al12Cu4Cl", "r²SCAN": -2.52, "PBEsol": -2.26, "RPBE": -2.15}, {"member": "1.10 nm, of Al16Cu6Cl", "note": "An atom moved by 0.7 Å from the bare film, so this has partly rebuilt itself, and may no longer have the named faces or the crystal's packing.", "r²SCAN": -2.69, "PBEsol": -2.39, "RPBE": -2.41}], "agreement": {"margin": 0.03, "all methods": {"on_each_member's_sign": {"agree": 2, "disagree": 0}, "on_each_pair's_order": {"agree": 1, "disagree": 0}}, "PBEsol against r²SCAN": {"on_each_member's_sign": {"agree": 2, "disagree": 0}, "on_each_pair's_order": {"agree": 1, "disagree": 0}, "mean_difference": 0.28, "mean_absolute_difference_as_percent_of_the_mean_size": 10.7, "mean_absolute_difference_in_changes_between_members_as_percent_of_their_mean_size": 23.5}, "RPBE against r²SCAN": {"on_each_member's_sign": {"agree": 2, "disagree": 0}, "on_each_pair's_order": {"agree": 1, "disagree": 0}, "mean_difference": 0.325, "mean_absolute_difference_as_percent_of_the_mean_size": 12.5, "mean_absolute_difference_in_changes_between_members_as_percent_of_their_mean_size": 52.9}}}]}